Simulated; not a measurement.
{"formula": "LiLa3GeS7", "space_group": "P6_3", "property": "effective masses", "method": {"name": "r²SCAN without spin–orbit coupling or phonons, as the bare bands' conductivity masses, averaged over each edge's carriers at 300 K", "program": "The DFT code and BoltzTraP2 26.3.1", "known_error": "In our tests against HSE06 with spin–orbit coupling, r²SCAN's mean masses were 8% off for the electrons of 12 semiconductors and 13% off for the holes of nine, which were mostly too light."}, "notes": ["A carrier's mass is the harmonic mean over directions.", "The distance to the next band is the least at one k-point, among the states within 0.1 eV of the edge.", "The remaining notes are on the crystal's structure and ground state.", "The gap in r²SCAN is typically 20 to 30% too narrow, by our tests."], "values": {"electron_mass_mₑ": 1.1, "electron_masses_by_direction_mₑ": {"in the ab plane": 1.5, "along c": 0.69}, "electron_density_of_states_mass_mₑ": 1.6, "effective_density_of_conduction_states_at_300_K_per_cm3": 5.2e+19, "conduction_bottom_at": "K", "distance_to_the_next_conduction_band_eV": 0.25, "hole_mass_mₑ": 0.83, "hole_masses_by_direction_mₑ": {"in the ab plane": 2.0, "along c": 0.38}, "hole_density_of_states_mass_mₑ": 1.0, "effective_density_of_valence_states_at_300_K_per_cm3": 2.6e+19, "valence_top_at": "Γ", "distance_to_the_next_valence_band_eV": 0.04}, "structure": {"cell": {"a": 10.391, "c": 5.853}, "sites": [["Li", "2a", 0, 0, 0], ["La", "6c", 0.1258, 0.3569, 0.259], ["Ge", "2b", "1/3", "2/3", 0.8426], ["S", "2b", "1/3", "2/3", 0.4703], ["S", "6c", 0.0853, 0.2423, 0.7408], ["S", "6c", 0.1086, 0.5872, 0.9906]], "relaxed_in": "r²SCAN", "starting_structure": "a guess, made by putting other elements into another crystal's structure, and relaxing or resizing it with learned potentials"}, "ground_state": {"method": "r²SCAN", "program": "dft", "energy_above_hull_meV_per_atom": 0, "magnetic_order": "none"}, "run_times": {"this_property": ["r²SCAN single point with band energies, 6 runs (24 atoms, 36 k-points): from 22 s (bands at 16 k-points) to 2.6 min (bands at 320 k-points) on 16 vCPUs (Intel Xeon), summing to 11 min.", "BoltzTraP2, band interpolation and Boltzmann transport (24 atoms, 8 bands, 488 irreducible k-points): 9 s on 4 vCPUs (AMD EPYC).", "Together these used 2.9 vCPU-hours."]}}